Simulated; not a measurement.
{"formula": "SrAg3Al2", "space_group": "Pnma", "property": "plasma frequency and Fermi velocity", "method": {"name": "r²SCAN", "program": "The DFT code and BoltzTraP2 26.3.1", "known_error": "In our tests on 28 metals, its plasma frequencies missed the measured ones by 13% in the median and were mostly too high, most of all in the magnets Fe and FeSn, at 1.7 and 2.6 times the measured."}, "notes": ["BoltzTraP2 interpolated the bands from 3510 irreducible k-points. The sums over the Fermi surface are at 300 K, without spin–orbit coupling. The plasma frequency is Drude's, unscreened. All electrons are taken to have one mean free path λ, which isn't calculated. Correlations that make electrons heavier are left out."], "values": {"plasma_frequency_eV": 3.47, "rms_fermi_velocity_1e5_m_per_s": 4.8, "resistivity_times_mean_free_path_1e-16_ohm_m2": 20.9, "lowest_plasma_frequency_eV": 3.16, "highest_plasma_frequency_eV": 3.98, "resistivity_times_mean_free_path_along_best_axis_1e-16_ohm_m2": 16.5, "resistivity_times_mean_free_path_along_worst_axis_1e-16_ohm_m2": 25.7}, "structure": {"cell": {"a": 13.54, "b": 5.477, "c": 6.958}, "sites": [["Sr", "4c", 0.0921, 0.25, 0.159], ["Ag", "4c", 0.2778, 0.25, 0.8577], ["Ag", "4c", 0.2935, 0.25, 0.4533], ["Ag", "4c", 0.4839, 0.25, 0.9168], ["Al", "8d", 0.1449, 0.0004, 0.6529]], "relaxed_in": "r²SCAN", "starting_structure": "a guess, made by putting other elements into another crystal's structure, and relaxing or resizing it with learned potentials"}, "ground_state": {"method": "r²SCAN", "program": "dft", "energy_above_hull_meV_per_atom": 1, "magnetic_order": "none"}, "notes_on_the_results": {"notes": ["The plasma frequency is 3.98 eV along b, 3.23 along a and 3.16 along c, with a root mean square of 3.47. On their own k-mesh, these sums have 0.43 states per eV and atom at the Fermi level.", "The resistivity times λ is 16.5 × 10⁻¹⁶ Ω m² along b, 22.6 along a and 25.7 along c, with a harmonic mean of 20.9."]}, "run_times": {"this_property": ["r²SCAN single point with band energies, 16 runs (24 atoms, 80 k-points): from 27 s (bands at 40 k-points) to 2.8 min (bands at 702 k-points) on 16 vCPUs (Intel Xeon), summing to 25 min.", "BoltzTraP2, band interpolation and Boltzmann transport, 5 runs (24 atoms, 8 bands): from 2 s (40 irreducible k-points) to 8 s (1,320 irreducible k-points) on 4 vCPUs (AMD EPYC), summing to 20 s.", "BoltzTraP2, band interpolation and Boltzmann transport (24 atoms, 8 bands, 3,510 irreducible k-points): 37 s on 32 vCPUs (Intel Xeon).", "Together these used 7.1 vCPU-hours."]}}